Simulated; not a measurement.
{"material": "P6₃/mmc WS₂(0001) on Pmc2₁ AlGaN₂(100) [wurtzite (11-20)]", "family": "junctions of semiconductors and insulators", "design": {"substrate": "AlGaN2", "film": "WS2", "fit": 1}, "method": "One abrupt interface between two stoichiometric slabs in vacuum, at 0 K, with the film strained to the substrate. Indices are on the axes of each space group's standard setting. Each crystal was relaxed beforehand in r²SCAN+rVV10 in VASP. The learned potential PET-MAD ranked its faces and endings, and with D3 chose the arrangement, and but for magnetic metals and some other magnets set the film's thinning and inner displacements and each slab's far face, which DFT holds as they are. r²SCAN+rVV10 in our DFT code (PAW, 480 eV, dipole correction) relaxed up to 6 Å on each side of the interface, and the same atoms of each slab alone, for up to three pairs of endings. The values are those of the pair with the highest work of separation less the cost of its two cuts, which is the potential's less what the bare slabs gain in DFT. Band edges are those of the unstrained bulk crystals in HSE06, plus any spin–orbit shift from r²SCAN in VASP, lined up by the atoms' potentials in each slab's middle, and followed to the interface along any field there.", "check_against_measurements": {"summary": "The valence offsets were compared with published measurements on 103 pairs, whatever face was measured, and the conduction offsets on 40, many of them derived from measured gaps. They were 0.91 and 0.93 eV off (root mean square). Half of the valence offsets were within 0.38 eV, but 19 missed by over 1 eV, and the worst by 3.9 eV. Sorted afterwards, those with a face that is said to be made neutral by a partly filled plane, or with a warning of a field, did no better than predicting no change, and those with a gap of over 6 eV were about 1.2 eV off. The work and the dipole are unchecked. About a fifth of the library was added after this comparison: most of its magnets, ordered alloys and semimetals, every crystal of over 24 atoms, and those with Pr, Nd or a noble gas.", "properties": {"valence offset": {"bar": "missed, with a mean error in a change of 0.92 eV, against a bar of 0.35 and 1.76 for predicting no change", "least_change_taken_as_resolved": "0.95 eV"}, "conduction offset": {"bar": "missed, with a mean error in a change of 0.70 eV, against a bar of 0.35 and 1.42 for predicting no change", "least_change_taken_as_resolved": "0.95 eV"}}}, "warnings": ["Under this face, AlGaN₂'s ordered cell has planes with unlike shares of Ga and Al, where a random alloy's are alike. So its bare levels and the values belong to this ordering and ending, and needn't be the alloy's.", "AlGaN₂ is a small ordered cell, which stands for a crystal whose mixed atoms are usually disordered. Its gap and band edges may differ from a random one's by a few tenths of an eV.", "Nothing tests how far the two crystals would react in time, or whether this interface could be grown. Other faces, endings or oxygen contents can give very different values."], "substrate": {"formula": "AlGaN2", "space_group": "Pmc2_1", "lattice_lengths_A": [3.141, 5.435, 5.088], "face": "(100)", "cells_in_the_ending": 1, "outer_planes_before_relaxing": "Ga₂N₂, Al₂N₂ at 1.6 Å", "on_the_relaxed_bare_face": "each element's outermost atom lies at a depth of 0.0 Å for N, 0.2 Å for Ga and 1.5 Å for Al", "hse06_gap_eV": 4.39, "r2scan_rvv10_gap_without_spin_orbit_coupling_eV": 3.55, "spin_orbit_coupling_included": true, "bare_ionisation_energy_eV": 6.97, "bare_electron_affinity_eV": 2.58}, "film": {"formula": "WS2", "space_group": "P6_3/mmc", "lattice_lengths_A": [3.167, 3.167, 12.419], "face": "(0001)", "cells_in_the_ending": 1, "outer_planes_before_relaxing": "S, W at 1.6 Å", "on_the_relaxed_bare_face": "each element's outermost atom lies at a depth of 0.0 Å for S and 1.6 Å for W", "note": "The lattice lengths are the unstrained crystal's, and the bare levels the strained film's.", "hse06_gap_eV": 1.5, "r2scan_rvv10_gap_without_spin_orbit_coupling_eV": 1.11, "spin_orbit_coupling_included": true, "bare_ionisation_energy_eV": 5.32, "bare_electron_affinity_eV": 3.82}, "fit": "10 cells of WS₂(0001) on 3 of AlGaN₂(100), with [1-100] along [010], in 83.0 Å² and 264 atoms; the film is strained by −0.9% and −3.6% in the plane and +1.8% along its normal", "values": {"valence_offset_eV": 1.42, "conduction_offset_eV": -1.46, "work_of_separation_J_per_m2": 0.37, "shortest_distance_across_A": 3.03, "interface_dipole_eV": -0.23, "alignment": "straddling (type I), with the lower conduction edge in WS₂ and the higher valence edge in WS₂"}, "standard_errors": {"valence_offset_eV": 0.15, "conduction_offset_eV": 0.15, "interface_dipole_eV": 0.01, "shortest_distance_across_A": 0.04}, "definitions": {"valence_offset_eV": "The film's valence edge less the substrate's.", "conduction_offset_eV": "The film's conduction edge less the substrate's.", "work_of_separation_J_per_m2": "The energy to part the interface into two relaxed slabs, with the film still strained.", "shortest_distance_across_A": "The shortest distance between an atom of the substrate and one of the film.", "interface_dipole_eV": "How far joining raises the film's levels against the substrate's, from where a common vacuum level puts them.", "standard_errors": "Rough allowances for tied endings, a field in a slab, charge in r²SCAN's bands or a semimetal's gap on the k-mesh. They aren't statistical, and leave out the method's own error."}, "search": ["the learned potential PET-MAD, with D3's dispersion, relaxed 32 placings of 2 pairs of endings, and has a work of separation of 0.46 J/m² for this one", "AlGaN₂ ends, before relaxing and in one cell of its face, in Ga₂N₂, Al₂N₂ at 1.6 Å", "WS₂ ends, before relaxing and in one cell of its face, in S, W at 1.6 Å", "AlGaN₂'s indices are on its ordered cell's axes, and its (100) is the (11-20) face of its parent wurtzite"], "other_endings": ["in the same DFT with AlGaN₂ ending in Al₂N₂, Ga₂N₂ at 1.6 Å, which ranks 0.00 J/m² behind: valence offset +1.12 eV, conduction offset −1.77 eV, dipole −0.25 eV and work of separation 0.36 J/m², with a bare ionisation energy of 6.69 eV for AlGaN₂ and S–N nearest across (its joined cell's furthest atom, of Al, moved 0.30 Å)", "another pair of endings ties with the first, in this ranking or in the potential's alone, so its values could have come first"], "bonding": "shortest distance across 3.03 Å (S–N, the film's atom first); contacts within 1.17 times their covalent radii and 0.7 Å of both atoms' shortest: none", "structure": {"cell_A": [[0.0, 5.435, 0.0], [-15.263, 0.0, 0.0], [0.0, 0.0, 56.0]], "symbols": "Al Al N N Ga Ga N N Al Al N N Ga Ga N N Al Al N N Ga Ga N N Al Al N N Ga Ga N N Al Al N N Ga Ga N N Al Al N N Ga Ga N N Al Al N N Ga Ga N N Al Al N N Ga Ga N N Al Al N N Ga Ga N N Al Al N N Ga Ga N N Al Al N N Ga Ga N N Al Al N N Ga Ga N N Al Al N N Ga Ga N N Al Al N N Ga Ga N N Al Al N N Ga Ga N N Al Al N N Ga Ga N N Al Al N N Ga Ga N N Al Al N N Ga Ga N N S W S S W S S W S S W S S W S S W S S W S S W S S W S S W S S W S S W S S W S S W S S W S S W S S W S S W S S W S S W S S W S S W S S W S S W S S W S S W S S W S S W S S W S S W S S W S S W S S W S S W S S W S S W S S W S S W S S W S S W S", "substrate_atoms": 144, "positions_from_the_learned_potential_A": [[-7.73, 3.44, 7.19], [-5.18, 1.99, 7.19], [-9.49, 3.59, 6.98], [-6.94, 1.84, 6.98], [-5.08, 4.53, 8.5], [-7.62, 0.9, 8.49], [-7.04, 4.5, 8.55], [-9.58, 0.94, 8.55], [-7.63, 3.61, 10.14], [-5.09, 1.82, 10.14], [-9.53, 3.59, 10.11], [-6.98, 1.84, 10.11], [-5.08, 4.52, 11.69], [-7.63, 0.91, 11.69], [-7.04, 4.49, 11.69], [-9.59, 0.94, 11.69], [-7.63, 3.62, 13.25], [-5.09, 1.82, 13.25], [-9.52, 3.58, 13.25], [-6.98, 1.85, 13.25], [-5.09, 4.52, 14.83], [-7.63, 0.92, 14.83], [-7.05, 4.49, 14.83], [-9.6, 0.94, 14.83], [-7.63, 3.62, 16.4], [-5.09, 1.82, 16.4], [-9.52, 3.58, 16.4], [-6.98, 1.85, 16.4], [-5.09, 4.52, 17.97], [-7.63, 0.92, 17.97], [-7.05, 4.49, 17.97], [-9.6, 0.94, 17.97], [-7.64, 3.62, 19.53], [-5.09, 1.82, 19.53], [-9.53, 3.59, 19.54], [-6.98, 1.85, 19.54], [-5.09, 4.53, 21.08], [-7.63, 0.91, 21.1], [-7.05, 4.49, 21.1], [-9.6, 0.95, 21.11], [-7.63, 3.61, 22.7], [-5.08, 1.84, 22.7], [-9.52, 3.59, 22.7], [-6.97, 1.86, 22.7], [-5.2, 4.7, 24.02], [-7.74, 0.77, 24.09], [-7.01, 4.51, 24.19], [-9.56, 0.95, 24.21], [-2.64, 3.44, 7.19], [-0.09, 1.99, 7.19], [-4.4, 3.59, 6.98], [-1.85, 1.84, 6.98], [-15.25, 4.53, 8.5], [-2.53, 0.9, 8.49], [-1.95, 4.5, 8.55], [-4.49, 0.94, 8.55], [-2.54, 3.61, 10.14], [-15.26, 1.82, 10.14], [-4.44, 3.59, 10.11], [-1.89, 1.84, 10.11], [-15.26, 4.52, 11.69], [-2.54, 0.91, 11.69], [-1.96, 4.49, 11.69], [-4.5, 0.94, 11.69], [-2.54, 3.62, 13.25], [-0.0, 1.82, 13.25], [-4.43, 3.58, 13.25], [-1.89, 1.85, 13.25], [-0.0, 4.52, 14.83], [-2.55, 0.92, 14.83], [-1.96, 4.49, 14.83], [-4.51, 0.94, 14.83], [-2.54, 3.62, 16.4], [-0.0, 1.82, 16.4], [-4.43, 3.58, 16.4], [-1.89, 1.85, 16.4], [-0.0, 4.52, 17.97], [-2.55, 0.92, 17.97], [-1.96, 4.49, 17.97], [-4.51, 0.94, 17.97], [-2.55, 3.62, 19.53], [-0.0, 1.82, 19.53], [-4.44, 3.58, 19.53], [-1.89, 1.85, 19.54], [-0.0, 4.52, 21.09], [-2.55, 0.91, 21.1], [-1.96, 4.48, 21.11], [-4.51, 0.95, 21.1], [-2.54, 3.6, 22.71], [-0.0, 1.82, 22.69], [-4.43, 3.59, 22.68], [-1.88, 1.85, 22.7], [-0.11, 4.66, 24.07], [-2.63, 0.75, 24.09], [-1.93, 4.48, 24.21], [-4.45, 0.94, 24.19], [-12.81, 3.44, 7.19], [-10.27, 1.99, 7.19], [-14.57, 3.59, 6.98], [-12.03, 1.84, 6.98], [-10.17, 4.53, 8.5], [-12.71, 0.9, 8.49], [-12.12, 4.5, 8.55], [-14.67, 0.94, 8.55], [-12.72, 3.61, 10.14], [-10.17, 1.82, 10.14], [-14.61, 3.59, 10.11], [-12.07, 1.84, 10.11], [-10.17, 4.52, 11.69], [-12.72, 0.91, 11.69], [-12.13, 4.49, 11.69], [-14.68, 0.94, 11.69], [-12.72, 3.62, 13.25], [-10.18, 1.82, 13.25], [-14.61, 3.58, 13.25], [-12.06, 1.85, 13.25], [-10.18, 4.52, 14.83], [-12.72, 0.92, 14.83], [-12.14, 4.49, 14.83], [-14.68, 0.94, 14.83], [-12.72, 3.62, 16.4], [-10.18, 1.82, 16.4], [-14.61, 3.58, 16.4], [-12.06, 1.85, 16.4], [-10.18, 4.52, 17.97], [-12.72, 0.92, 17.97], [-12.14, 4.49, 17.97], [-14.68, 0.94, 17.97], [-12.72, 3.62, 19.53], [-10.18, 1.82, 19.53], [-14.61, 3.58, 19.54], [-12.07, 1.85, 19.54], [-10.18, 4.53, 21.1], [-12.72, 0.91, 21.08], [-12.14, 4.48, 21.1], [-14.68, 0.95, 21.1], [-12.71, 3.6, 22.7], [-10.17, 1.83, 22.71], [-14.6, 3.58, 22.69], [-12.06, 1.85, 22.68], [-10.26, 4.68, 24.08], [-12.84, 0.74, 24.02], [-12.08, 4.5, 24.19], [-14.65, 0.92, 24.18], [-7.95, 2.92, 49.02], [-6.43, 3.83, 47.44], [-7.95, 2.92, 45.85], [-6.42, 3.84, 42.79], [-7.94, 2.93, 41.21], [-6.42, 3.84, 39.62], [-7.94, 2.94, 36.47], [-6.42, 3.85, 34.89], [-7.94, 2.94, 33.3], [-6.42, 3.86, 30.26], [-7.94, 2.95, 28.64], [-6.38, 3.86, 27.09], [-11.0, 2.92, 49.02], [-9.48, 3.83, 47.44], [-11.0, 2.92, 45.85], [-9.47, 3.84, 42.79], [-11.0, 2.93, 41.21], [-9.47, 3.84, 39.62], [-11.0, 2.94, 36.47], [-9.47, 3.85, 34.89], [-11.0, 2.94, 33.3], [-9.46, 3.87, 30.23], [-10.98, 2.95, 28.66], [-9.47, 3.86, 27.03], [-9.48, 0.21, 49.02], [-7.95, 1.12, 47.44], [-9.48, 0.2, 45.85], [-7.94, 1.12, 42.79], [-9.47, 0.21, 41.21], [-7.94, 1.12, 39.62], [-9.47, 0.22, 36.47], [-7.95, 1.13, 34.89], [-9.47, 0.22, 33.3], [-7.95, 1.15, 30.24], [-9.46, 0.23, 28.63], [-7.91, 1.14, 27.06], [-14.06, 2.92, 49.02], [-12.53, 3.83, 47.44], [-14.06, 2.92, 45.85], [-12.52, 3.84, 42.79], [-14.05, 2.93, 41.21], [-12.52, 3.84, 39.62], [-14.05, 2.94, 36.47], [-12.52, 3.85, 34.89], [-14.05, 2.94, 33.3], [-12.51, 3.86, 30.27], [-14.04, 2.95, 28.68], [-12.52, 3.86, 27.1], [-12.53, 0.21, 49.02], [-11.0, 1.12, 47.44], [-12.53, 0.2, 45.85], [-11.0, 1.12, 42.79], [-12.52, 0.21, 41.21], [-11.0, 1.12, 39.62], [-12.52, 0.22, 36.47], [-11.0, 1.13, 34.89], [-12.52, 0.22, 33.3], [-10.97, 1.15, 30.25], [-12.51, 0.23, 28.69], [-11.01, 1.15, 27.07], [-1.84, 2.92, 49.02], [-0.32, 3.83, 47.44], [-1.85, 2.92, 45.85], [-0.31, 3.84, 42.79], [-1.84, 2.93, 41.21], [-0.31, 3.84, 39.62], [-1.84, 2.94, 36.47], [-0.31, 3.85, 34.89], [-1.84, 2.94, 33.3], [-0.32, 3.87, 30.23], [-1.83, 2.96, 28.62], [-0.27, 3.86, 27.05], [-0.32, 0.21, 49.02], [-14.06, 1.12, 47.44], [-0.32, 0.2, 45.85], [-14.05, 1.12, 42.79], [-0.31, 0.21, 41.21], [-14.05, 1.12, 39.62], [-0.31, 0.22, 36.47], [-14.05, 1.13, 34.89], [-0.31, 0.22, 33.3], [-14.05, 1.14, 30.26], [-0.3, 0.24, 28.63], [-14.01, 1.16, 27.1], [-4.9, 2.92, 49.02], [-3.37, 3.83, 47.44], [-4.9, 2.92, 45.85], [-3.36, 3.84, 42.79], [-4.89, 2.93, 41.21], [-3.36, 3.84, 39.62], [-4.89, 2.94, 36.47], [-3.37, 3.85, 34.89], [-4.89, 2.94, 33.3], [-3.33, 3.87, 30.24], [-4.88, 2.95, 28.69], [-3.38, 3.86, 27.06], [-3.37, 0.21, 49.02], [-1.85, 1.12, 47.44], [-3.37, 0.2, 45.85], [-1.84, 1.12, 42.79], [-3.36, 0.21, 41.21], [-1.84, 1.12, 39.62], [-3.37, 0.22, 36.47], [-1.84, 1.13, 34.89], [-3.37, 0.22, 33.3], [-1.82, 1.16, 30.22], [-3.35, 0.23, 28.65], [-1.84, 1.15, 27.03], [-6.42, 0.21, 49.02], [-4.9, 1.12, 47.44], [-6.43, 0.2, 45.85], [-4.89, 1.12, 42.79], [-6.42, 0.21, 41.21], [-4.89, 1.12, 39.62], [-6.42, 0.22, 36.47], [-4.89, 1.13, 34.89], [-6.42, 0.22, 33.3], [-4.87, 1.14, 30.26], [-6.41, 0.23, 28.68], [-4.89, 1.16, 27.11]], "relaxed_positions_A": [[-7.73, 3.44, 7.19], [-5.18, 1.99, 7.19], [-9.49, 3.59, 6.98], [-6.94, 1.84, 6.98], [-5.08, 4.53, 8.5], [-7.62, 0.9, 8.49], [-7.04, 4.5, 8.55], [-9.58, 0.94, 8.55], [-7.63, 3.61, 10.14], [-5.09, 1.82, 10.14], [-9.53, 3.59, 10.11], [-6.98, 1.84, 10.11], [-5.08, 4.52, 11.69], [-7.63, 0.91, 11.69], [-7.04, 4.49, 11.69], [-9.59, 0.94, 11.69], [-7.63, 3.62, 13.25], [-5.09, 1.82, 13.25], [-9.52, 3.58, 13.25], [-6.98, 1.85, 13.25], [-5.09, 4.52, 14.83], [-7.63, 0.92, 14.83], [-7.05, 4.49, 14.83], [-9.6, 0.94, 14.83], [-7.63, 3.62, 16.4], [-5.09, 1.82, 16.4], [-9.52, 3.58, 16.4], [-6.98, 1.85, 16.4], [-5.09, 4.52, 17.97], [-7.63, 0.92, 17.97], [-7.05, 4.49, 17.97], [-9.6, 0.94, 17.97], [-7.63, 3.62, 19.54], [-5.09, 1.82, 19.54], [-9.52, 3.59, 19.54], [-6.98, 1.85, 19.54], [-5.09, 4.53, 21.09], [-7.64, 0.91, 21.1], [-7.05, 4.49, 21.1], [-9.59, 0.95, 21.1], [-7.62, 3.61, 22.7], [-5.08, 1.83, 22.7], [-9.51, 3.58, 22.69], [-6.96, 1.86, 22.69], [-5.19, 4.67, 24.04], [-7.73, 0.78, 24.08], [-7.01, 4.51, 24.19], [-9.56, 0.94, 24.21], [-2.64, 3.44, 7.19], [-0.09, 1.99, 7.19], [-4.4, 3.59, 6.98], [-1.85, 1.84, 6.98], [-15.25, 4.53, 8.5], [-2.53, 0.9, 8.49], [-1.95, 4.5, 8.55], [-4.49, 0.94, 8.55], [-2.54, 3.61, 10.14], [-15.26, 1.82, 10.14], [-4.44, 3.59, 10.11], [-1.89, 1.84, 10.11], [-15.26, 4.52, 11.69], [-2.54, 0.91, 11.69], [-1.96, 4.49, 11.69], [-4.5, 0.94, 11.69], [-2.54, 3.62, 13.25], [-0.0, 1.82, 13.25], [-4.43, 3.58, 13.25], [-1.89, 1.85, 13.25], [-0.0, 4.52, 14.83], [-2.55, 0.92, 14.83], [-1.96, 4.49, 14.83], [-4.51, 0.94, 14.83], [-2.54, 3.62, 16.4], [-0.0, 1.82, 16.4], [-4.43, 3.58, 16.4], [-1.89, 1.85, 16.4], [-0.0, 4.52, 17.97], [-2.55, 0.92, 17.97], [-1.96, 4.49, 17.97], [-4.51, 0.94, 17.97], [-2.54, 3.62, 19.54], [-0.0, 1.82, 19.54], [-4.43, 3.58, 19.53], [-1.89, 1.85, 19.54], [-0.0, 4.52, 21.1], [-2.55, 0.9, 21.1], [-1.96, 4.48, 21.1], [-4.51, 0.95, 21.1], [-2.54, 3.6, 22.71], [0.01, 1.82, 22.7], [-4.42, 3.58, 22.68], [-1.88, 1.85, 22.68], [-0.1, 4.65, 24.07], [-2.62, 0.76, 24.08], [-1.92, 4.49, 24.21], [-4.45, 0.93, 24.18], [-12.81, 3.44, 7.19], [-10.27, 1.99, 7.19], [-14.57, 3.59, 6.98], [-12.03, 1.84, 6.98], [-10.17, 4.53, 8.5], [-12.71, 0.9, 8.49], [-12.12, 4.5, 8.55], [-14.67, 0.94, 8.55], [-12.72, 3.61, 10.14], [-10.17, 1.82, 10.14], [-14.61, 3.59, 10.11], [-12.07, 1.84, 10.11], [-10.17, 4.52, 11.69], [-12.72, 0.91, 11.69], [-12.13, 4.49, 11.69], [-14.68, 0.94, 11.69], [-12.72, 3.62, 13.25], [-10.18, 1.82, 13.25], [-14.61, 3.58, 13.25], [-12.06, 1.85, 13.25], [-10.18, 4.52, 14.83], [-12.72, 0.92, 14.83], [-12.14, 4.49, 14.83], [-14.68, 0.94, 14.83], [-12.72, 3.62, 16.4], [-10.18, 1.82, 16.4], [-14.61, 3.58, 16.4], [-12.06, 1.85, 16.4], [-10.18, 4.52, 17.97], [-12.72, 0.92, 17.97], [-12.14, 4.49, 17.97], [-14.68, 0.94, 17.97], [-12.72, 3.62, 19.54], [-10.17, 1.82, 19.54], [-14.61, 3.58, 19.54], [-12.06, 1.85, 19.54], [-10.18, 4.53, 21.1], [-12.72, 0.91, 21.09], [-12.14, 4.48, 21.1], [-14.68, 0.94, 21.1], [-12.71, 3.6, 22.7], [-10.17, 1.83, 22.71], [-14.59, 3.57, 22.69], [-12.05, 1.85, 22.68], [-10.26, 4.67, 24.08], [-12.82, 0.76, 24.04], [-12.09, 4.5, 24.19], [-14.65, 0.92, 24.19], [-7.94, 2.93, 49.17], [-6.41, 3.85, 47.58], [-7.94, 2.93, 46.0], [-6.4, 3.85, 42.94], [-7.93, 2.94, 41.35], [-6.4, 3.85, 39.77], [-7.93, 2.95, 36.62], [-6.41, 3.86, 35.03], [-7.93, 2.95, 33.45], [-6.42, 3.87, 30.33], [-7.93, 2.96, 28.72], [-6.39, 3.87, 27.16], [-10.99, 2.93, 49.17], [-9.46, 3.85, 47.58], [-10.99, 2.93, 46.0], [-9.46, 3.85, 42.94], [-10.98, 2.94, 41.35], [-9.46, 3.85, 39.77], [-10.98, 2.95, 36.62], [-9.46, 3.86, 35.03], [-10.98, 2.95, 33.45], [-9.46, 3.88, 30.3], [-10.99, 2.96, 28.73], [-9.47, 3.87, 27.11], [-9.46, 0.22, 49.17], [-7.94, 1.13, 47.58], [-9.46, 0.21, 46.0], [-7.93, 1.14, 42.94], [-9.46, 0.22, 41.35], [-7.93, 1.14, 39.77], [-9.46, 0.23, 36.62], [-7.93, 1.14, 35.03], [-9.46, 0.23, 33.45], [-7.95, 1.16, 30.31], [-9.46, 0.24, 28.7], [-7.91, 1.15, 27.13], [-14.04, 2.93, 49.17], [-12.52, 3.85, 47.58], [-14.04, 2.93, 46.0], [-12.51, 3.85, 42.94], [-14.04, 2.94, 41.35], [-12.51, 3.85, 39.77], [-14.04, 2.95, 36.62], [-12.51, 3.86, 35.03], [-14.04, 2.95, 33.45], [-12.51, 3.87, 30.34], [-14.04, 2.96, 28.75], [-12.53, 3.87, 27.16], [-12.52, 0.22, 49.17], [-10.99, 1.13, 47.58], [-12.52, 0.21, 46.0], [-10.98, 1.14, 42.94], [-12.51, 0.22, 41.35], [-10.98, 1.14, 39.77], [-12.51, 0.23, 36.62], [-10.98, 1.14, 35.03], [-12.51, 0.23, 33.45], [-10.97, 1.16, 30.32], [-12.51, 0.24, 28.75], [-11.01, 1.16, 27.13], [-1.83, 2.93, 49.17], [-0.31, 3.85, 47.58], [-1.83, 2.93, 46.0], [-0.3, 3.85, 42.94], [-1.82, 2.94, 41.35], [-0.3, 3.85, 39.77], [-1.83, 2.95, 36.62], [-0.3, 3.86, 35.03], [-1.83, 2.95, 33.45], [-0.32, 3.88, 30.31], [-1.83, 2.97, 28.7], [-0.28, 3.87, 27.12], [-0.3, 0.22, 49.17], [-14.04, 1.13, 47.58], [-0.31, 0.21, 46.0], [-14.03, 1.14, 42.94], [-0.3, 0.22, 41.35], [-14.04, 1.14, 39.77], [-0.3, 0.23, 36.62], [-14.04, 1.14, 35.03], [-0.3, 0.23, 33.45], [-14.05, 1.15, 30.33], [-0.3, 0.24, 28.71], [-14.02, 1.17, 27.16], [-4.88, 2.93, 49.17], [-3.36, 3.85, 47.58], [-4.89, 2.93, 46.0], [-3.35, 3.85, 42.94], [-4.88, 2.94, 41.35], [-3.35, 3.85, 39.77], [-4.88, 2.95, 36.62], [-3.35, 3.86, 35.03], [-4.88, 2.95, 33.45], [-3.34, 3.88, 30.31], [-4.88, 2.96, 28.76], [-3.38, 3.87, 27.13], [-3.36, 0.22, 49.17], [-1.83, 1.13, 47.58], [-3.36, 0.21, 46.0], [-1.82, 1.14, 42.94], [-3.35, 0.22, 41.35], [-1.82, 1.14, 39.77], [-3.35, 0.23, 36.62], [-1.83, 1.14, 35.03], [-3.35, 0.23, 33.45], [-1.83, 1.17, 30.29], [-3.36, 0.24, 28.72], [-1.84, 1.16, 27.11], [-6.41, 0.22, 49.17], [-4.89, 1.13, 47.58], [-6.41, 0.21, 46.0], [-4.88, 1.14, 42.94], [-6.4, 0.22, 41.35], [-4.88, 1.14, 39.77], [-6.4, 0.23, 36.62], [-4.88, 1.14, 35.03], [-6.41, 0.23, 33.45], [-4.88, 1.15, 30.34], [-6.41, 0.24, 28.75], [-4.9, 1.17, 27.17]], "largest_force_eV_per_A": 0.019}, "run_times": ["structure search with the learned potential PET-MAD and D3 (264 atoms): 440 s on 16 vCPUs (Intel Xeon).", "r²SCAN+rVV10 potentials and edges of a bulk crystal in our DFT code, 2 runs (6 to 8 atoms): 5 to 7 s each on 16 vCPUs (AMD EPYC).", "HSE06 band edges of a bulk crystal in our DFT code, 2 runs (6 to 8 atoms): 7 to 10 s each on 16 vCPUs (AMD EPYC).", "r²SCAN+rVV10 relaxation of a slab in our DFT code, 5 runs (120 to 264 atoms): 77 to 2,136 s each on 16 vCPUs (AMD EPYC, Intel Xeon).", "r²SCAN+rVV10 single point of a slab in our DFT code, 5 runs (120 to 264 atoms): 53 to 387 s each on 16 vCPUs (AMD EPYC, Intel Xeon)."]}